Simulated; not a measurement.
{"reaction": "Co(CH2CHCH2)(CO)3 + CH3CH(CH3)OH → Co(CH3CH(CH3)O)(CO)3 + CH3CHCH2", "what": "Protolysis in the gas: the CH3CH(CH3)O of CH3CH(CH3)OH takes the place of CH2CHCH2 on Co, and that leaves with its H.", "abbreviations": {"CH2CHCH2": "allyl", "CH3CH(CH3)O": "isopropoxide"}, "about": "One reaction of two uncharged molecules in the gas. The first is a precursor for atomic layer or chemical vapour deposition, a fragment of one or the product of its earlier exchanges, and the other a co-reactant, etchant, by-product or radical that it may meet. Such reactions run where doses overlap, and are only analogues of those on a surface. The reaction was listed by rule, so the same pair may react faster in another way, and its molecules may never have been made. Each is taken as a monomer, though some, such as BH3 and many of Al's, dimerise. Formulas show which atoms are joined, and no multiple bonds.", "method": {"program": "PySCF 2.15.1, in Gaussian basis sets with density fitting. Elements beyond Kr have scalar-relativistic core potentials, and lighter ones no relativity.", "search": "The learned potential OrbMol-v2 searched each molecule's shapes, conformers and spins. It sought the path from random guesses with the bonds half made, and by drawing the free molecules together, and followed each saddle down on both sides. Isomers of one complex are taken to interconvert freely.", "structures": "The lowest few forms of each molecule and the lowest path's saddles were relaxed in ωB97X-D3(BJ), in def2-TZVP with def2-SVP on C and H. So were that path's intermediates, and the reactants' complex and the deepest one where the potential binds them by over 34 kJ/mol, in one whole spin. That functional also gave the harmonic vibrations (by finite differences), the dipoles, the Mayer bond orders and the Hirshfeld charges, whose free atoms are spherical, spin-restricted Hartree–Fock ones. A structure that is marked as repeated is ωB97X-V's instead, as are its vibrations.", "energies": "Single points on those structures in def2-TZVPD, with no counterpoise correction. ωB97M-V is the main method, and each molecule has the spin that is lowest in it. Open shells are unrestricted, and so is a singlet saddle, pair's complex or molecule with a partly filled d shell, where ωB97X-D3(BJ) finds that lower. Those states were tested for stability only in that functional, from which the others start. The d⁰ molecules of Cr, Ru and Os were tested too, unless a doubt says otherwise, but are taken as open shells only where all four functionals prefer that by 8 kJ/mol or more, since exact exchange favours it. Other singlet molecules are restricted and untested. r²SCAN has no exact exchange, and usually puts barriers too low. Spin–orbit coupling is left out, but for the levels of free O, OH and halogen atoms, which are from separate first-order PBE0 runs in our DFT code.", "thermal_terms": "Ideal gases at 1 bar, of rigid rotors with unscaled harmonic vibrations, each in one conformer. The entropy of modes under about 100 cm⁻¹ is damped by Grimme's formula. All the methods share these terms.", "rates": "Transition-state theory from the free reactants over each saddle, with Eckart's tunnelling. That is in series with their meeting, as hard spheres 5 Å across, and with the products' parting, by detailed balance with such a meeting (or for a single product, with its falling apart at kT/h). They're forward rates, in the limit of high pressure, with any complex in a steady state. An error of 10 kJ/mol changes one eightfold at 300 °C. The shared entropies' error can be tenfold too, and isn't in the spread."}, "known_errors": ["Against measurements on small molecules, ωB97M-V missed three of our five marks. Its reaction enthalpies are off by 7 kJ/mol on average (8%) in 27 cases with no transition metal, which passed, and by 20 (24%) in 14 with one, which missed. Its 16 rates of abstraction are off threefold on average, which passed. Its 12 other rates are off twentyfold, and their changes between like cases by 106%, which missed. The worst are its only two of transition metals: Ti(NMe2)4 with NH3 is ten million times too slow, for no known reason, and Fe(CO)4 with H2, which changes spin, 20,000 times too fast. Its 20 activation energies are off by 7 kJ/mol (42%), which missed. In that order CCSD(T), which lacks that Ti case, is off by 6%, 16%, elevenfold, eightfold and 21%. Four more cases have no calculated rate. Nearly all the rates are of silanes and germanes, and none is of Mo, W, Ru, Rh or Ir, nor of an exchange between centres, a silylation, an addition to an oxo or a transfer of O.", "In 47 random cases with a rate, most of them small, a separate search from other random starts gave one over ten times higher in 1 (2%), by 300,000 times, and over ten times lower in 2.", "DFT refines only the potential's lowest saddle for a stage, unless that fails. "], "molecules": {"Co(CH2CHCH2)(CO)3": {"spin": "singlet", "reacting_bonds": ["Co–C 1.99 Å, order 0.48; summed over that group's 3 donor atoms, 1.93"], "charges_e": ["Co -0.02"], "dipole_D": 1.75, "symmetry_number": 1}, "CH3CH(CH3)OH": {"spin": "singlet", "reacting_bonds": ["H–O 0.96 Å, order 0.98"], "dipole_D": 1.7, "symmetry_number": 1}, "Co(CH3CH(CH3)O)(CO)3": {"spin": "triplet", "reacting_bonds": ["Co–O 1.79 Å, order 0.86"], "charges_e": ["Co +0.11"], "dipole_D": 1.75, "symmetry_number": 1}, "CH3CHCH2": {"spin": "singlet", "reacting_bonds": ["H–C 1.10 Å, order 0.96"], "dipole_D": 0.39, "symmetry_number": 1}}, "reaction_enthalpy_at_298_K_kJ_mol": {"ωB97M-V": 19.1, "PW6B95-D3(BJ)": 21.1, "PBE0-D3(BJ)": 33.0, "r²SCAN-D4": 68.8, "range": "49.7 kJ/mol, 140% of their mean size", "signs": "agree"}, "of_which_zero_point_kJ_mol": -12.3, "reaction_entropy_at_298_K_J_mol_K": 44.1, "ωB97M-V_reaction_free_energy_at_1_bar_kJ_mol": {"100 °C": 3.5, "200 °C": 0.3, "300 °C": -2.8, "400 °C": -5.7}, "paths": [{"whole_spin": "singlet", "tries": 312, "path": "The lowest found. A lower one may exist.", "stages": [{"saddle_between": "the reactants' complex and the products' complex, by descents on the potential, whose saddle is like this one", "imaginary_mode_cm-1": "1403i", "enthalpy_over_the_free_reactants_at_298_K_kJ_mol": {"ωB97M-V": 98.8, "PW6B95-D3(BJ)": 97.5, "PBE0-D3(BJ)": 90.3, "r²SCAN-D4": 84.2, "range": "14.6 kJ/mol, 16% of their mean size", "signs": "agree"}, "of_which_zero_point_kJ_mol": -10.7, "entropy_at_298_K_J_mol_K": -185.2, "parting": ["Co–C 2.20 Å, order 0.54; summed over that group's 3 donor atoms, 0.78", "H–O 1.21 Å, order 0.41"], "forming": ["Co–O 1.94 Å, order 0.53", "H–C 1.39 Å, order 0.55"], "charge_on_the_first_reactants_atoms_e": 0.0, "structure_Å": "Co 0.00 0.00 0.00; C -1.18 1.75 -0.62; H -2.22 1.42 -0.54; H -0.92 2.59 0.03; C -0.58 1.71 -1.89; H 0.39 2.21 -1.99; C -1.07 0.98 -3.00; H -0.54 1.08 -3.95; H -2.16 0.89 -3.08; C 1.68 -0.41 -0.53; O 2.74 -0.69 -0.86; C -1.06 -0.94 1.17; O -1.72 -1.54 1.87; C 0.60 1.13 1.22; O 0.97 1.86 2.01; C -0.18 -3.32 -0.85; H -1.18 -3.49 -0.42; H 0.18 -4.28 -1.27; H 0.50 -3.02 -0.05; C -0.26 -2.27 -1.95; H 0.76 -2.10 -2.35; C -1.16 -2.72 -3.10; H -1.20 -1.96 -3.89; H -2.18 -2.89 -2.73; H -0.78 -3.66 -3.54; O -0.77 -1.04 -1.44; H -0.87 -0.22 -2.34"}]}, {"whole_spin": "triplet", "tries": 296, "path": "The lowest found. A lower one may exist.", "stages": [{"saddle_between": "the reactants' complex and the products' complex, by descents on the potential, whose saddle is like this one", "imaginary_mode_cm-1": "1169i", "enthalpy_over_the_free_reactants_at_298_K_kJ_mol": {"ωB97M-V": 97.2, "PW6B95-D3(BJ)": 99.8, "PBE0-D3(BJ)": 98.7, "r²SCAN-D4": 138.6, "range": "41.4 kJ/mol, 38% of their mean size", "signs": "agree"}, "of_which_zero_point_kJ_mol": -21.1, "entropy_at_298_K_J_mol_K": -140.5, "parting": ["Co–C 2.48 Å, order 0.36; summed over that group's 3 donor atoms, 0.50", "H–O 1.18 Å, order 0.47"], "forming": ["Co–O 1.97 Å, order 0.43", "H–C 1.45 Å, order 0.51"], "charge_on_the_first_reactants_atoms_e": 0.03, "spin_on_them": 1.9, "structure_Å": "Co 0.00 0.00 0.00; C -0.87 1.99 -1.19; H -1.84 2.11 -0.68; H -0.11 2.74 -0.94; C -0.84 1.39 -2.44; H 0.11 1.46 -2.99; C -1.83 0.56 -3.01; H -1.70 0.26 -4.05; H -2.87 0.73 -2.70; C 1.70 0.56 -0.65; O 2.64 0.97 -1.14; C 0.62 -1.55 1.09; O 1.08 -2.33 1.76; C -0.23 1.23 1.44; O -0.42 2.04 2.22; C -0.02 -2.85 -2.27; H 0.04 -3.93 -2.45; H -0.12 -2.33 -3.24; H 0.94 -2.52 -1.82; C -1.19 -2.50 -1.36; H -1.05 -3.01 -0.38; C -2.53 -2.94 -1.94; H -3.35 -2.66 -1.26; H -2.55 -4.04 -2.08; H -2.70 -2.47 -2.91; O -1.22 -1.10 -1.10; H -1.51 -0.49 -2.06"}]}], "rates": {"whole_spin": "triplet", "°C": [100, 200, 300, 400], "log10_rate_constant_cm3_per_molecule_and_s": {"ωB97M-V": [-27.1, -24.4, -22.5, -21.2], "PW6B95-D3(BJ)": [-27.5, -24.6, -22.8, -21.4], "PBE0-D3(BJ)": [-27.3, -24.5, -22.6, -21.3], "r²SCAN-D4": [-32.9, -28.9, -26.3, -24.4], "range": [5.8, 4.5, 3.8, 3.2]}, "ωB97M-V_log10_chance_per_collision": [-17.6, -14.9, -13.1, -11.8], "ωB97M-V_limited_at_300_°C_by": "a saddle", "ωB97M-V_tunnelling_factor_at_the_highest_saddle": [2.7, 1.8, 1.5, 1.3]}, "doubts": ["Some of these results are doubtful; see the notes after them."], "notes_on_the_results": {"doubts": ["The rate is the triplet path's, which the reactants in their lowest spins can reach only by a change of spin. That crossing wasn't calculated, and can make it far slower.", "The singlet path, which the reactants enter with no crossing, gives a log10 rate constant of -24.8 at 300 °C in ωB97M-V, which is what would remain if they never crossed on the way in."]}, "run_times": ["search over shapes, conformers and spins, with the learned potential OrbMol-v2, 4 runs (9 to 18 atoms): 19 to 147 s each on 4 vCPUs (AMD EPYC).", "ωB97X-D3(BJ) relaxations and vibrations, and single points in four functionals, in PySCF, 2 runs (15 to 18 atoms): 2,497 to 4,302 s each on 8 vCPUs (AMD EPYC).", "ωB97X-D3(BJ) relaxations and vibrations, and single points in four functionals, in PySCF, 2 runs (9 to 12 atoms): 117 to 201 s each on 4 vCPUs (AMD EPYC).", "search for a reaction's path, with the learned potential OrbMol-v2, 6 runs (27 atoms): 1,058 to 2,591 s each on 16 vCPUs (AMD EPYC, Intel Xeon).", "ωB97X-D3(BJ) saddle search and vibrations, and single points in four functionals, in PySCF, 2 runs (27 atoms): 3,760 to 6,420 s each on 16 vCPUs (AMD EPYC).", "ωB97X-D3(BJ) relaxation of a complex, its vibrations, and single points in four functionals, in PySCF (27 atoms): 4,732 s on 16 vCPUs (AMD EPYC).", "ωB97X-V relaxation of a complex, its vibrations, and single points in four functionals, in PySCF (27 atoms): 8,974 s on 32 vCPUs (Intel Xeon)."]}